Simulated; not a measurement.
{"material": "P6₃/mmc WB₂(10-12) on P6₃/m Si₃N₄(10-10)", "family": "metals on semiconductors and insulators", "design": {"substrate": "Si3N4", "film": "WB2", "fit": 1}, "method": "One abrupt interface between two stoichiometric slabs in vacuum, at 0 K, with the film strained to the substrate. Indices are on the axes of each space group's standard setting. Each crystal was relaxed beforehand in r²SCAN+rVV10 in VASP. The learned potential PET-MAD ranked its faces and endings, and with D3 chose the arrangement, and but for magnetic metals and some other magnets set the film's thinning and inner displacements and each slab's far face, which DFT holds as they are. r²SCAN+rVV10 in our DFT code (PAW, 480 eV, dipole correction) relaxed up to 6 Å on each side of the interface, and the same atoms of each slab alone, for up to three pairs of endings. The values are those of the pair with the highest work of separation less the cost of its two cuts, which is the potential's less what the bare slabs gain in DFT. Band edges are those of the unstrained bulk crystals in HSE06, plus any spin–orbit shift from r²SCAN in VASP, lined up by the atoms' potentials in each slab's middle, and followed to the interface along any field there.", "check_against_measurements": {"summary": "The barriers were compared with published measurements on 249 pairs, whatever face was measured and with a pair's two barriers related by its measured gap, and were 0.45 eV off for electrons and 0.53 for holes (root mean square), with the largest misses on wide gaps. Their differences between two substrates under one metal beat predicting none, though for electrons only narrowly without the gaps of over 5 eV, but those between two metals on one substrate didn't: they were 0.44 eV off against 0.38, though 70% of those measured at 0.2 eV or more had the right sign. The works were compared with those of 62 pairs, mostly from liquid drops on ceramics or glass and then raised by 28% (the median by which the solid metals' calculated surface energies exceed their liquids' measured surface tensions), and were 0.76 J/m² too high on average, most of all on nitrides, SiC and diamond, and their differences were worse than predicting none (1.04 against 0.54 J/m²). The dipole is unchecked. Where two metals' barriers were calculated to differ by 0.65 eV or more, the measured difference was typically a third of that, so a ranking of metals is the calculation's, and may not hold in real contacts. The 25 electron barriers that were calculated at 0.6 eV or less, with 1.5 eV or more for holes, were 0.5 eV too low on average. About a fifth of the library was added after this comparison: most of its magnets, ordered alloys and semimetals, every crystal of over 24 atoms, and those with Pr, Nd or a noble gas. Eleven electron barriers with those metals, seven of them Cr's, were then 0.77 eV off, or 0.43 without Cr on BN, which was 2.2 eV too low. Three more were stopped unfinished.", "properties": {"electron barrier": {"bar": "missed, with an error in a change of substrate of 0.63 eV, against a bar of 0.40 and 1.31 for predicting no change", "least_change_taken_as_resolved": "0.65 eV"}, "hole barrier": {"bar": "missed, with an error in a change of substrate of 0.80 eV, against a bar of 0.40 and 1.71 for predicting no change", "least_change_taken_as_resolved": "0.8 eV"}}, "failed": {"a barrier's change between two metals on one substrate": "an error of 0.44 eV, against a bar of 0.40 and 0.38 for predicting no change", "work of separation": "an error in a change of 1.04 J/m², against a bar of 0.45 and 0.54 for predicting no change"}}, "known_limit": "Against measurements of liquid metals on crystals with a gap, this method's works of separation did worse than predicting no change. They are those of ideal, clean faces, and can be many times the measured ones, above all on diamond, SiC and nitrides.", "warnings": ["Nothing tests how far the two crystals would react in time, or whether this interface could be grown. Other faces, endings or oxygen contents can give very different values."], "caution": "Some of these results are doubtful; see the notes after them.", "substrate": {"formula": "Si3N4", "space_group": "P6_3/m", "lattice_lengths_A": [7.597, 7.597, 2.903], "face": "(10-10)", "cells_in_the_ending": 1, "outer_planes_before_relaxing": "Si, N₃ at 0.6 Å, Si at 1.1 Å, Si at 1.5 Å", "on_the_relaxed_bare_face": "each element's outermost atom lies at a depth of 0.0 Å for N and 0.5 Å for Si", "hse06_gap_eV": 5.79, "r2scan_rvv10_gap_without_spin_orbit_coupling_eV": 4.97, "spin_orbit_coupling_included": false, "bare_ionisation_energy_eV": 8.12, "bare_electron_affinity_eV": 2.33}, "film": {"formula": "WB2", "space_group": "P6_3/mmc", "lattice_lengths_A": [3.006, 3.006, 13.93], "face": "(10-12)", "cells_in_the_ending": 1, "outer_planes_before_relaxing": "WB, WB₂ at 0.7 Å, WB₃ at 1.2 Å, B₂ at 1.7 Å", "on_the_relaxed_bare_face": "each element's outermost atom lies at a depth of 0.0 Å for B and 0.1 Å for W", "note": "The lattice lengths are the unstrained crystal's, and the bare levels the strained film's.", "bare_work_function_eV": 4.81}, "fit": "1 cell of WB₂(10-12) on 2 of Si₃N₄(10-10), with [1-210] along [0001], in 44.1 Å² and 144 atoms; the film is strained by +2.2% and −3.4% in the plane and +0.4% along its normal", "values": {"electron_barrier_eV": 3.34, "hole_barrier_eV": 2.45, "work_of_separation_J_per_m2": 2.95, "shortest_distance_across_A": 1.72, "interface_dipole_eV": -0.86}, "standard_errors": {}, "definitions": {"electron_barrier_eV": "The substrate's conduction edge less the Fermi level.", "hole_barrier_eV": "The Fermi level less the substrate's valence edge.", "work_of_separation_J_per_m2": "The energy to part the interface into two relaxed slabs, with the film still strained.", "shortest_distance_across_A": "The shortest distance between an atom of the substrate and one of the film.", "interface_dipole_eV": "How far joining raises the film's levels against the substrate's, from where a common vacuum level puts them."}, "search": ["the learned potential PET-MAD, with D3's dispersion, relaxed 32 placings, and has a work of separation of 3.24 J/m² for this one", "Si₃N₄ ends, before relaxing and in one cell of its face, in Si, N₃ at 0.6 Å, Si at 1.1 Å, Si at 1.5 Å", "WB₂ ends, before relaxing and in one cell of its face, in WB, WB₂ at 0.7 Å, WB₃ at 1.2 Å, B₂ at 1.7 Å"], "other_endings": [], "bonding": "shortest distance across 1.72 Å (B–N, the film's atom first); contacts within 1.17 times their covalent radii and 0.7 Å of both atoms' shortest: B–N 2.3 per nm² at 1.72 Å, W–N 4.5 per nm² at 2.02–2.14 Å, W–Si 4.5 per nm² at 2.56–2.65 Å", "structure": {"cell_A": [[2.903, 0.0, 0.0], [0.0, 15.194, 0.0], [0.0, 0.0, 44.8]], "symbols": "Si N N N Si Si N N Si Si N N N Si Si N N N Si Si N N Si Si N N N Si Si N N N Si Si N N Si Si N N N Si Si N N N Si Si N N Si Si N N N Si Si N N N Si Si N N Si Si N N N Si Si N N N Si Si N N Si Si N N N Si W B B B W B B W B B B W W B B B W B B W B B B W W B B B W B B W B B B W W B B B W B B W B B B W W B B B W B B W B B B W", "substrate_atoms": 84, "positions_from_the_learned_potential_A": [[0.72, 7.37, 7.19], [2.18, 3.79, 7.01], [2.18, 6.57, 7.13], [0.73, 1.39, 7.32], [2.18, 2.33, 7.72], [2.18, 5.01, 8.09], [0.73, 5.27, 9.04], [2.18, 2.35, 9.48], [0.73, 2.41, 10.42], [0.72, 5.4, 10.78], [2.18, 6.23, 11.22], [0.73, 1.01, 11.44], [0.73, 3.8, 11.44], [2.18, 0.22, 11.93], [0.73, 3.58, 13.17], [2.18, 7.6, 13.65], [2.18, 2.78, 13.67], [0.73, 5.17, 13.87], [2.18, 6.0, 14.32], [2.18, 1.38, 14.69], [0.73, 1.41, 15.64], [2.18, 6.19, 16.04], [0.73, 6.22, 16.99], [0.73, 1.59, 17.36], [2.18, 2.43, 17.81], [0.73, 4.82, 18.01], [0.73, 0.0, 18.03], [2.18, 4.01, 18.51], [0.73, 7.38, 19.75], [2.18, 3.81, 20.24], [2.18, 6.59, 20.29], [0.73, 1.36, 20.49], [2.18, 2.22, 20.92], [2.18, 5.18, 21.31], [0.73, 5.21, 22.28], [2.18, 2.47, 22.64], [0.73, 2.43, 23.59], [0.73, 5.33, 24.03], [2.18, 6.23, 24.46], [0.73, 0.84, 24.33], [0.72, 3.74, 24.73], [2.18, 0.22, 25.06], [0.72, 14.96, 7.19], [2.18, 11.39, 7.01], [2.18, 14.16, 7.13], [0.73, 8.99, 7.32], [2.18, 9.93, 7.72], [2.18, 12.61, 8.09], [0.73, 12.87, 9.04], [2.18, 9.95, 9.48], [0.73, 10.01, 10.42], [0.72, 13.0, 10.78], [2.18, 13.83, 11.22], [0.73, 8.61, 11.44], [0.73, 11.4, 11.44], [2.18, 7.81, 11.93], [0.73, 11.18, 13.17], [2.18, 15.19, 13.65], [2.18, 10.37, 13.67], [0.73, 12.77, 13.87], [2.18, 13.6, 14.32], [2.18, 8.97, 14.69], [0.73, 9.0, 15.64], [2.18, 13.79, 16.04], [0.73, 13.82, 16.99], [0.73, 9.19, 17.36], [2.18, 10.03, 17.81], [0.73, 12.42, 18.01], [0.73, 7.6, 18.03], [2.18, 11.61, 18.51], [0.73, 14.98, 19.75], [2.18, 11.39, 20.25], [2.18, 14.17, 20.2], [0.73, 8.99, 20.34], [2.18, 9.76, 20.84], [2.18, 12.8, 21.21], [0.73, 12.91, 22.16], [2.18, 9.6, 22.58], [0.73, 9.75, 23.5], [0.73, 12.83, 23.84], [2.18, 13.55, 24.58], [0.73, 8.66, 24.92], [0.72, 11.23, 24.29], [2.18, 7.69, 25.42], [2.18, 11.05, 37.78], [0.72, 9.36, 37.79], [0.72, 4.95, 37.17], [2.18, 13.15, 36.93], [2.18, 3.25, 36.98], [0.72, 1.5, 36.99], [2.17, 8.86, 37.19], [0.72, 7.19, 36.58], [0.72, 12.38, 36.69], [2.18, 5.44, 36.53], [2.18, 1.07, 36.28], [0.73, 14.49, 35.85], [0.72, 10.25, 35.52], [2.17, 8.47, 35.33], [2.18, 4.16, 34.95], [0.72, 12.36, 34.76], [0.72, 2.35, 34.71], [2.18, 0.55, 34.51], [0.72, 8.13, 34.5], [2.17, 6.27, 34.22], [2.17, 11.45, 34.18], [0.72, 4.48, 33.94], [0.72, 0.22, 33.66], [2.18, 13.56, 33.42], [2.17, 9.35, 33.1], [0.72, 7.51, 32.87], [0.72, 3.25, 32.57], [2.17, 11.45, 32.34], [2.18, 1.45, 32.28], [0.72, 14.79, 32.03], [2.17, 7.2, 32.05], [0.72, 5.35, 31.8], [0.72, 10.53, 31.73], [2.18, 3.54, 31.51], [2.18, 14.48, 31.23], [0.72, 12.63, 30.99], [0.72, 8.4, 30.66], [2.18, 6.57, 30.39], [2.17, 2.33, 30.13], [0.72, 10.54, 29.93], [0.72, 0.54, 29.88], [2.18, 13.87, 29.61], [0.72, 6.26, 29.52], [2.17, 4.43, 29.34], [2.17, 9.63, 29.36], [0.72, 2.64, 29.09], [0.72, 13.56, 28.76], [2.17, 11.73, 28.61], [2.18, 7.46, 28.07], [0.72, 5.64, 27.8], [0.72, 1.45, 27.71], [2.17, 9.7, 27.53], [2.18, 14.86, 27.5], [0.72, 13.06, 27.02], [2.17, 5.25, 27.07], [0.73, 3.55, 26.82], [0.72, 8.86, 27.18], [2.17, 1.75, 26.82], [2.18, 12.91, 26.11], [0.72, 10.89, 26.25]], "relaxed_positions_A": [[0.72, 7.37, 7.19], [2.18, 3.79, 7.01], [2.18, 6.57, 7.13], [0.73, 1.39, 7.32], [2.18, 2.33, 7.72], [2.18, 5.01, 8.09], [0.73, 5.27, 9.04], [2.18, 2.35, 9.48], [0.73, 2.41, 10.42], [0.72, 5.4, 10.78], [2.18, 6.23, 11.22], [0.73, 1.01, 11.44], [0.73, 3.8, 11.44], [2.18, 0.22, 11.93], [0.73, 3.58, 13.17], [2.18, 7.6, 13.65], [2.18, 2.78, 13.67], [0.73, 5.17, 13.87], [2.18, 6.0, 14.32], [2.18, 1.38, 14.69], [0.73, 1.41, 15.64], [2.18, 6.19, 16.04], [0.73, 6.22, 16.99], [0.73, 1.59, 17.36], [2.18, 2.43, 17.81], [0.73, 4.82, 18.01], [0.73, 0.0, 18.03], [2.18, 4.01, 18.51], [0.73, 7.38, 19.75], [2.18, 3.81, 20.23], [2.18, 6.59, 20.28], [0.73, 1.36, 20.47], [2.18, 2.22, 20.92], [2.18, 5.18, 21.32], [0.73, 5.22, 22.28], [2.18, 2.46, 22.63], [0.73, 2.43, 23.59], [0.73, 5.31, 24.04], [2.18, 6.21, 24.47], [0.73, 0.84, 24.32], [0.73, 3.73, 24.73], [2.18, 0.2, 25.04], [0.72, 14.96, 7.19], [2.18, 11.39, 7.01], [2.18, 14.16, 7.13], [0.73, 8.99, 7.32], [2.18, 9.93, 7.72], [2.18, 12.61, 8.09], [0.73, 12.87, 9.04], [2.18, 9.95, 9.48], [0.73, 10.01, 10.42], [0.72, 13.0, 10.78], [2.18, 13.83, 11.22], [0.73, 8.61, 11.44], [0.73, 11.4, 11.44], [2.18, 7.81, 11.93], [0.73, 11.18, 13.17], [2.18, 15.19, 13.65], [2.18, 10.37, 13.67], [0.73, 12.77, 13.87], [2.18, 13.6, 14.32], [2.18, 8.97, 14.69], [0.73, 9.0, 15.64], [2.18, 13.79, 16.04], [0.73, 13.82, 16.99], [0.73, 9.19, 17.36], [2.18, 10.03, 17.81], [0.73, 12.42, 18.01], [0.73, 7.6, 18.03], [2.18, 11.61, 18.51], [0.73, 14.98, 19.75], [2.18, 11.38, 20.25], [2.18, 14.16, 20.2], [0.73, 8.99, 20.36], [2.18, 9.75, 20.87], [2.18, 12.8, 21.22], [0.73, 12.91, 22.16], [2.18, 9.62, 22.61], [0.73, 9.77, 23.55], [0.73, 12.84, 23.85], [2.18, 13.59, 24.57], [0.73, 8.62, 24.93], [0.73, 11.26, 24.33], [2.18, 7.66, 25.43], [2.18, 11.05, 37.82], [0.73, 9.37, 37.82], [0.73, 4.95, 37.2], [2.18, 13.15, 36.97], [2.18, 3.25, 37.02], [0.73, 1.51, 37.02], [2.18, 8.86, 37.23], [0.73, 7.19, 36.62], [0.73, 12.38, 36.73], [2.18, 5.44, 36.56], [2.18, 1.07, 36.32], [0.73, 14.5, 35.88], [0.72, 10.26, 35.56], [2.18, 8.48, 35.36], [2.18, 4.16, 34.98], [0.73, 12.36, 34.8], [0.73, 2.36, 34.74], [2.18, 0.56, 34.54], [0.72, 8.14, 34.53], [2.18, 6.28, 34.26], [2.18, 11.45, 34.22], [0.73, 4.49, 33.97], [0.73, 0.22, 33.7], [2.18, 13.56, 33.46], [2.18, 9.36, 33.13], [0.72, 7.52, 32.91], [0.73, 3.25, 32.6], [2.18, 11.46, 32.38], [2.18, 1.45, 32.32], [0.73, 14.79, 32.07], [2.18, 7.2, 32.08], [0.73, 5.35, 31.83], [0.73, 10.53, 31.77], [2.18, 3.55, 31.54], [2.18, 14.49, 31.26], [0.73, 12.64, 31.04], [0.72, 8.4, 30.66], [2.18, 6.57, 30.43], [2.18, 2.34, 30.15], [0.73, 10.54, 29.96], [0.73, 0.53, 29.88], [2.18, 13.85, 29.66], [0.73, 6.28, 29.56], [2.18, 4.44, 29.37], [2.18, 9.65, 29.38], [0.73, 2.64, 29.12], [0.73, 13.56, 28.81], [2.18, 11.73, 28.64], [2.18, 7.44, 28.07], [0.73, 5.62, 27.83], [0.73, 1.45, 27.7], [2.18, 9.72, 27.53], [2.18, 14.84, 27.54], [0.73, 13.06, 27.07], [2.18, 5.21, 27.13], [0.73, 3.52, 26.86], [0.73, 8.87, 27.2], [2.18, 1.77, 26.83], [2.18, 12.89, 26.14], [0.73, 10.97, 26.33]], "largest_force_eV_per_A": 0.04}, "notes_on_the_results": {"warnings": ["Alone, the slab of Si₃N₄ has states deep in its gap, as a face that isn't fully reconstructed does. Its bare levels, the dipole and the work may therefore be far from a real surface's, and so may the line-up where the crystals hardly bond."]}, "run_times": ["structure search with the learned potential PET-MAD and D3 (144 atoms): 423 s on 16 vCPUs (AMD EPYC).", "r²SCAN+rVV10 potentials and edges of a bulk crystal in our DFT code (14 atoms): 7 s on 16 vCPUs (AMD EPYC).", "HSE06 band edges of a bulk crystal in our DFT code (14 atoms): 12 s on 16 vCPUs (AMD EPYC).", "r²SCAN+rVV10 relaxation of a slab in our DFT code, 3 runs (60 to 144 atoms): 200 to 361 s each on 16 vCPUs (AMD EPYC, Intel Xeon).", "r²SCAN+rVV10 single point of a slab in our DFT code, 3 runs (60 to 144 atoms): 32 to 281 s each on 16 vCPUs (AMD EPYC, Intel Xeon)."]}